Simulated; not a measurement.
{"reaction": "W(OH)3F3 + H2O → W(OH)4F2 + HF", "what": "Protolysis in the gas: the OH of H2O takes the place of F on W, and that leaves with its H.", "about": "One reaction of two uncharged molecules in the gas. The first is a precursor for atomic layer or chemical vapour deposition, a fragment of one or the product of its earlier exchanges, and the other a co-reactant, etchant, by-product or radical that it may meet. Such reactions run where doses overlap, and are only analogues of those on a surface. The reaction was listed by rule, so the same pair may react faster in another way, and its molecules may never have been made. Each is taken as a monomer, though some, such as BH3 and many of Al's, dimerise. Formulas show which atoms are joined, and no multiple bonds.", "method": {"program": "PySCF 2.15.1, in Gaussian basis sets with density fitting. Elements beyond Kr have scalar-relativistic core potentials, and lighter ones no relativity.", "search": "The learned potential OrbMol-v2 searched each molecule's shapes, conformers and spins. It sought the path from random guesses with the bonds half made, and by drawing the free molecules together, and followed each saddle down on both sides. Isomers of one complex are taken to interconvert freely.", "structures": "The lowest few forms of each molecule and the lowest path's saddles were relaxed in ωB97X-D3(BJ), in def2-TZVP with def2-SVP on C and H. So were that path's intermediates, and the reactants' complex and the deepest one where the potential binds them by over 34 kJ/mol, in one whole spin. That functional also gave the harmonic vibrations (by finite differences), the dipoles, the Mayer bond orders and the Hirshfeld charges, whose free atoms are spherical, spin-restricted Hartree–Fock ones.", "energies": "Single points on those structures in def2-TZVPD, with no counterpoise correction. ωB97M-V is the main method, and each molecule has the spin that is lowest in it. Open shells are unrestricted, and so is a singlet saddle, pair's complex or molecule with a partly filled d shell, where ωB97X-D3(BJ) finds that lower. Those states were tested for stability only in that functional, from which the others start. The d⁰ molecules of Cr, Ru and Os were tested too, unless a doubt says otherwise, but are taken as open shells only where all four functionals prefer that by 8 kJ/mol or more, since exact exchange favours it. Other singlet molecules are restricted and untested. r²SCAN has no exact exchange, and usually puts barriers too low. Spin–orbit coupling is left out, but for the levels of free O, OH and halogen atoms, which are from separate first-order PBE0 runs in our DFT code.", "CCSD(T)": "On restricted Hartree–Fock orbitals with a frozen core, in def2-TZVPP, plus MP2's change on going to def2-QZVPP. It isn't extrapolated to a complete basis. Transition metals' outer s and p shells, and the d shells of Ga to Br and In to I, are correlated in these valence bases with no counterpoise correction, which overbinds their saddles and complexes (by up to 26 kJ/mol, or 39%, in a few tests in MP2).", "thermal_terms": "Ideal gases at 1 bar, of rigid rotors with unscaled harmonic vibrations, each in one conformer. The entropy of modes under about 100 cm⁻¹ is damped by Grimme's formula. All the methods share these terms.", "rates": "Transition-state theory from the free reactants over each saddle, with Eckart's tunnelling. That is in series with their meeting, as hard spheres 5 Å across, and with the products' parting, by detailed balance with such a meeting (or for a single product, with its falling apart at kT/h). They're forward rates, in the limit of high pressure, with any complex in a steady state. An error of 10 kJ/mol changes one eightfold at 300 °C. The shared entropies' error can be tenfold too, and isn't in the spread."}, "known_errors": ["Against measurements on small molecules, ωB97M-V missed three of our five marks. Its reaction enthalpies are off by 7 kJ/mol on average (8%) in 27 cases with no transition metal, which passed, and by 20 (24%) in 14 with one, which missed. Its 16 rates of abstraction are off threefold on average, which passed. Its 12 other rates are off twentyfold, and their changes between like cases by 106%, which missed. The worst are its only two of transition metals: Ti(NMe2)4 with NH3 is ten million times too slow, for no known reason, and Fe(CO)4 with H2, which changes spin, 20,000 times too fast. Its 20 activation energies are off by 7 kJ/mol (42%), which missed. In that order CCSD(T), which lacks that Ti case, is off by 6%, 16%, elevenfold, eightfold and 21%. Four more cases have no calculated rate. Nearly all the rates are of silanes and germanes, and none is of Mo, W, Ru, Rh or Ir, nor of an exchange between centres, a silylation, an addition to an oxo or a transfer of O.", "In 47 random cases with a rate, most of them small, a separate search from other random starts gave one over ten times higher in 1 (2%), by 300,000 times, and over ten times lower in 2.", "DFT refines only the potential's lowest saddle for a stage, unless that fails. "], "molecules": {"W(OH)3F3": {"spin": "singlet", "reacting_bonds": ["W–F 1.88 Å, order 0.97"], "charges_e": ["W +0.91"], "dipole_D": 2.27, "symmetry_number": 3}, "H2O": {"spin": "singlet", "reacting_bonds": ["H–O 0.96 Å, order 1.00"], "dipole_D": 2.05, "symmetry_number": 2}, "W(OH)4F2": {"spin": "singlet", "reacting_bonds": ["W–O 1.89 Å, order 1.19"], "charges_e": ["W +0.90"], "dipole_D": 1.33, "symmetry_number": 1}, "HF": {"spin": "singlet", "reacting_bonds": ["H–F 0.93 Å, order 0.97"], "dipole_D": 1.9, "symmetry_number": 1}}, "reaction_enthalpy_at_298_K_kJ_mol": {"ωB97M-V": 33.2, "PW6B95-D3(BJ)": 31.3, "PBE0-D3(BJ)": 30.6, "r²SCAN-D4": 35.5, "CCSD(T)": 27.5, "range": "8.0 kJ/mol, 25% of their mean size", "signs": "agree"}, "of_which_zero_point_kJ_mol": -1.5, "reaction_entropy_at_298_K_J_mol_K": 0.6, "ωB97M-V_reaction_free_energy_at_1_bar_kJ_mol": {"100 °C": 33.0, "200 °C": 32.8, "300 °C": 32.4, "400 °C": 31.9}, "paths": [{"whole_spin": "singlet", "tries": 336, "path": "The lowest found. A lower one may exist.", "stages": [{"saddle_between": "the reactants' complex and the products' complex, by descents in DFT", "imaginary_mode_cm-1": "110i", "enthalpy_over_the_free_reactants_at_298_K_kJ_mol": {"ωB97M-V": 55.6, "PW6B95-D3(BJ)": 56.9, "PBE0-D3(BJ)": 56.0, "r²SCAN-D4": 48.8, "CCSD(T)": 50.9, "range": "8.1 kJ/mol, 15% of their mean size", "signs": "agree"}, "of_which_zero_point_kJ_mol": 10.9, "entropy_at_298_K_J_mol_K": -160.1, "parting": ["W–F 2.53 Å, order 0.24", "H–O 1.48 Å, order 0.19"], "forming": ["W–O 2.04 Å, order 0.81", "H–F 0.99 Å, order 0.78"], "charge_on_the_first_reactants_atoms_e": 0.0, "structure_Å": "W 0.00 0.00 0.00; F -0.56 -1.29 -1.30; F 1.60 0.05 1.95; F 1.64 0.08 -0.89; O -1.13 0.97 -1.18; H -1.51 0.42 -1.87; O 0.20 1.73 0.65; H -0.20 2.47 0.17; O -1.24 -0.46 1.30; H -1.20 -1.33 1.72; O 0.82 -1.73 0.70; H 1.58 -0.89 1.65; H 1.24 -2.25 0.01"}], "lowest_complexes_found": [{"what": "the reactants' complex", "enthalpy_over_the_free_reactants_at_298_K_kJ_mol": {"ωB97M-V": -38.5, "PW6B95-D3(BJ)": -36.5, "PBE0-D3(BJ)": -42.1, "r²SCAN-D4": -43.0, "range": "6.5 kJ/mol, 16% of their mean size", "signs": "agree"}, "entropy_at_298_K_J_mol_K": -133.7, "parting": ["W–F 1.88 Å, order 0.99", "H–O 0.98 Å, order 0.96"], "forming": ["W–O 3.74 Å, order 0.03", "H–F 3.85 Å, order 0.00"], "other_bonds_between_the_two": ["H–O 1.62 Å, order 0.17"], "charge_on_the_first_reactants_atoms_e": -0.09}]}], "rates": {"°C": [100, 200, 300, 400], "log10_rate_constant_cm3_per_molecule_and_s": {"ωB97M-V": [-22.6, -20.8, -19.6, -18.7], "PW6B95-D3(BJ)": [-22.8, -20.9, -19.7, -18.8], "PBE0-D3(BJ)": [-22.6, -20.8, -19.6, -18.8], "r²SCAN-D4": [-21.6, -20.0, -19.0, -18.2], "CCSD(T)": [-21.9, -20.3, -19.2, -18.4], "range": [1.2, 0.9, 0.7, 0.6]}, "ωB97M-V_log10_chance_per_collision": [-13.3, -11.6, -10.4, -9.6], "ωB97M-V_limited_at_300_°C_by": "a saddle", "ωB97M-V_tunnelling_factor_at_the_highest_saddle": [1.0, 1.0, 1.0, 1.0]}, "run_times": ["search over shapes, conformers and spins, with the learned potential OrbMol-v2, 4 runs (2 to 11 atoms): 12 to 49 s each on 4 vCPUs (AMD EPYC, Intel Xeon).", "ωB97X-D3(BJ) relaxations and vibrations, and single points in four functionals, in PySCF, 2 runs (10 to 11 atoms): 1,652 to 3,610 s each on 8 vCPUs (AMD EPYC).", "ωB97X-D3(BJ) relaxations and vibrations, and single points in four functionals, in PySCF, 2 runs (2 to 3 atoms): 10 to 18 s each on 4 vCPUs (AMD EPYC).", "search for a reaction's path, with the learned potential OrbMol-v2, 2 runs (13 atoms): 416 to 599 s each on 16 vCPUs (AMD EPYC).", "ωB97X-D3(BJ) saddle search and vibrations, and single points in four functionals, in PySCF (13 atoms): 1,640 s on 8 vCPUs (AMD EPYC).", "ωB97X-D3(BJ) relaxation of a complex, its vibrations, and single points in four functionals, in PySCF (13 atoms): 954 s on 8 vCPUs (AMD EPYC).", "CCSD(T) in a triple-zeta basis, and MP2 in that and a quadruple-zeta one, in PySCF (13 atoms): 3,608 s on 32 vCPUs (AMD EPYC).", "CCSD(T) in a triple-zeta basis, and MP2 in that and a quadruple-zeta one, in PySCF, 2 runs (10 to 11 atoms): 1,733 to 1,742 s each on 16 vCPUs (AMD EPYC, Intel Xeon).", "CCSD(T) in a triple-zeta basis, and MP2 in that and a quadruple-zeta one, in PySCF, 2 runs (2 to 3 atoms): 4 to 5 s each on 4 vCPUs (AMD EPYC)."]}